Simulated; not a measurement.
{"series": "Diffusion of Cu in place of Rh, with one Rh vacancy, along grain boundaries of RhAl (CsCl type)", "what_changes": "the boundary", "about": "These values are gathered from the members' own records, and the series may have further members that aren't given here. A pair of members is compared in the methods that have both. The methods disagree on it if two put it in opposite orders, each by more than any stated margin, and it's otherwise too close to tell if one is within that margin. Signs are counted likewise. A percentage is null where the mean size is within the margin. Agreement between methods doesn't show that they're right.", "quantities": [{"quantity": "migration barrier in the easiest direction, in eV", "methods_and_checks": ["r²SCAN forms and saddles in the DFT code, from a learned potential's search, with the other methods as single points on those structures, scaled to their own lattices. They're at 0 K, with one defect in a small periodic cell. Each migration barrier counts from the lowest state in its own cell, so a boundary that binds the mover can have a higher one than the crystal and still carry more. A migration barrier leaves out the cost of forming the defect. Antisites weren't sought beside a guest, while one of the host's own defects stands for any small group that was found with that atom less or more. Too few measurements could be compared to pass or fail our migration barriers in conducting compounds. The mean error of r²SCAN was 1.56 eV for 3 loosely measured activation energies of guests in films of TiN (205% of their size, with all of ours too high). Such measurements disagree widely, and a film may have open gaps between its grains."], "members": [{"member": "Σ3 (112)[1-10] symmetric tilt boundary", "note": "For Cu in place of Rh, with one Rh vacancy, at the boundary: its route along [1-10] passes a form with an atom on another element's site, and such routes weren't sought systematically.", "r²SCAN": 3.04, "PBEsol": 2.95, "RPBE": 2.65}, {"member": "Σ5 (310)[001] symmetric tilt boundary", "r²SCAN": 2.13, "PBEsol": 2.11, "RPBE": 1.84}, {"member": "Σ3 (111)[1-10] symmetric tilt boundary", "note": "For Cu in place of Rh, with one Rh vacancy, at the boundary: its route along [1-10] passes a form with an atom on another element's site, and such routes weren't sought systematically.", "r²SCAN": 2.12, "PBEsol": 2.12, "RPBE": 1.84}], "agreement": {"margin": 0.05, "all methods": {"on_each_member's_sign": {"agree": 3, "disagree": 0}, "on_each_pair's_order": {"agree": 2, "disagree": 0, "too_close_to_tell": 1}}, "PBEsol against r²SCAN": {"on_each_member's_sign": {"agree": 3, "disagree": 0}, "on_each_pair's_order": {"agree": 2, "disagree": 0, "too_close_to_tell": 1}, "mean_difference": -0.0367, "mean_absolute_difference_as_percent_of_the_mean_size": 1.5, "mean_absolute_difference_in_changes_between_members_as_percent_of_their_mean_size": 9.8}, "RPBE against r²SCAN": {"on_each_member's_sign": {"agree": 3, "disagree": 0}, "on_each_pair's_order": {"agree": 2, "disagree": 0, "too_close_to_tell": 1}, "mean_difference": -0.32, "mean_absolute_difference_as_percent_of_the_mean_size": 13.2, "mean_absolute_difference_in_changes_between_members_as_percent_of_their_mean_size": 12.0}}}, {"quantity": "segregation energy of the lowest state, in eV (negative where it's bound)", "methods_and_checks": ["r²SCAN forms and saddles in the DFT code, from a learned potential's search, with the other methods as single points on those structures, scaled to their own lattices. They're at 0 K, with one defect in a small periodic cell. Each migration barrier counts from the lowest state in its own cell, so a boundary that binds the mover can have a higher one than the crystal and still carry more. A migration barrier leaves out the cost of forming the defect. Antisites weren't sought beside a guest, while one of the host's own defects stands for any small group that was found with that atom less or more. Too few measurements could be compared to pass or fail our migration barriers in conducting compounds. The mean error of r²SCAN was 1.56 eV for 3 loosely measured activation energies of guests in films of TiN (205% of their size, with all of ours too high). Such measurements disagree widely, and a film may have open gaps between its grains. "], "members": [{"member": "Σ3 (112)[1-10] symmetric tilt boundary", "note": "For Cu in place of Rh, with one Rh vacancy, at the boundary: its route along [1-10] passes a form with an atom on another element's site, and such routes weren't sought systematically.", "r²SCAN": -0.92, "PBEsol": -0.83, "RPBE": -0.79}, {"member": "Σ5 (310)[001] symmetric tilt boundary", "r²SCAN": -1.36, "PBEsol": -1.34, "RPBE": -1.25}, {"member": "Σ3 (111)[1-10] symmetric tilt boundary", "note": "For Cu in place of Rh, with one Rh vacancy, at the boundary: its route along [1-10] passes a form with an atom on another element's site, and such routes weren't sought systematically.", "r²SCAN": -0.99, "PBEsol": -1.01, "RPBE": -0.89}], "agreement": {"margin": 0.05, "all methods": {"on_each_member's_sign": {"agree": 3, "disagree": 0}, "on_each_pair's_order": {"agree": 3, "disagree": 0}}, "PBEsol against r²SCAN": {"on_each_member's_sign": {"agree": 3, "disagree": 0}, "on_each_pair's_order": {"agree": 3, "disagree": 0}, "mean_difference": 0.03, "mean_absolute_difference_as_percent_of_the_mean_size": 4.0, "mean_absolute_difference_in_changes_between_members_as_percent_of_their_mean_size": 25.0}, "RPBE against r²SCAN": {"on_each_member's_sign": {"agree": 3, "disagree": 0}, "on_each_pair's_order": {"agree": 3, "disagree": 0}, "mean_difference": 0.113, "mean_absolute_difference_as_percent_of_the_mean_size": 10.4, "mean_absolute_difference_in_changes_between_members_as_percent_of_their_mean_size": 6.8}}}, {"quantity": "migration barrier in the easiest direction less the perfect crystal's, in eV", "methods_and_checks": ["r²SCAN forms and saddles in the DFT code, from a learned potential's search, with the other methods as single points on those structures, scaled to their own lattices. They're at 0 K, with one defect in a small periodic cell. Each migration barrier counts from the lowest state in its own cell, so a boundary that binds the mover can have a higher one than the crystal and still carry more. A migration barrier leaves out the cost of forming the defect. Antisites weren't sought beside a guest, while one of the host's own defects stands for any small group that was found with that atom less or more. Too few measurements could be compared to pass or fail our migration barriers in conducting compounds. The mean error of r²SCAN was 1.56 eV for 3 loosely measured activation energies of guests in films of TiN (205% of their size, with all of ours too high). Such measurements disagree widely, and a film may have open gaps between its grains."], "members": [{"member": "Σ3 (112)[1-10] symmetric tilt boundary", "note": "For Cu in place of Rh, with one Rh vacancy, at the boundary: its route along [1-10] passes a form with an atom on another element's site, and such routes weren't sought systematically.", "r²SCAN": -0.5, "PBEsol": -0.53, "RPBE": -0.45}, {"member": "Σ5 (310)[001] symmetric tilt boundary", "r²SCAN": -1.41, "PBEsol": -1.36, "RPBE": -1.26}, {"member": "Σ3 (111)[1-10] symmetric tilt boundary", "note": "For Cu in place of Rh, with one Rh vacancy, at the boundary: its route along [1-10] passes a form with an atom on another element's site, and such routes weren't sought systematically.", "r²SCAN": -1.41, "PBEsol": -1.36, "RPBE": -1.27}], "agreement": {"margin": 0.05, "all methods": {"on_each_member's_sign": {"agree": 3, "disagree": 0}, "on_each_pair's_order": {"agree": 2, "disagree": 0, "too_close_to_tell": 1}}, "PBEsol against r²SCAN": {"on_each_member's_sign": {"agree": 3, "disagree": 0}, "on_each_pair's_order": {"agree": 2, "disagree": 0, "too_close_to_tell": 1}, "mean_difference": 0.0233, "mean_absolute_difference_as_percent_of_the_mean_size": 3.9, "mean_absolute_difference_in_changes_between_members_as_percent_of_their_mean_size": 8.8}, "RPBE against r²SCAN": {"on_each_member's_sign": {"agree": 3, "disagree": 0}, "on_each_pair's_order": {"agree": 2, "disagree": 0, "too_close_to_tell": 1}, "mean_difference": 0.113, "mean_absolute_difference_as_percent_of_the_mean_size": 10.2, "mean_absolute_difference_in_changes_between_members_as_percent_of_their_mean_size": 11.0}}}, {"quantity": "activation energy of that mover's dilute flux in the easiest direction less the perfect crystal's, in eV (with the segregation energy counted)", "methods_and_checks": ["r²SCAN forms and saddles in the DFT code, from a learned potential's search, with the other methods as single points on those structures, scaled to their own lattices. They're at 0 K, with one defect in a small periodic cell. Each migration barrier counts from the lowest state in its own cell, so a boundary that binds the mover can have a higher one than the crystal and still carry more. A migration barrier leaves out the cost of forming the defect. Antisites weren't sought beside a guest, while one of the host's own defects stands for any small group that was found with that atom less or more. Too few measurements could be compared to pass or fail our migration barriers in conducting compounds. The mean error of r²SCAN was 1.56 eV for 3 loosely measured activation energies of guests in films of TiN (205% of their size, with all of ours too high). Such measurements disagree widely, and a film may have open gaps between its grains. "], "members": [{"member": "Σ3 (112)[1-10] symmetric tilt boundary", "note": "For Cu in place of Rh, with one Rh vacancy, at the boundary: its route along [1-10] passes a form with an atom on another element's site, and such routes weren't sought systematically.", "r²SCAN": -1.42, "PBEsol": -1.35, "RPBE": -1.25}, {"member": "Σ5 (310)[001] symmetric tilt boundary", "r²SCAN": -2.77, "PBEsol": -2.71, "RPBE": -2.51}, {"member": "Σ3 (111)[1-10] symmetric tilt boundary", "note": "For Cu in place of Rh, with one Rh vacancy, at the boundary: its route along [1-10] passes a form with an atom on another element's site, and such routes weren't sought systematically.", "r²SCAN": -2.4, "PBEsol": -2.37, "RPBE": -2.16}], "agreement": {"margin": 0.05, "all methods": {"on_each_member's_sign": {"agree": 3, "disagree": 0}, "on_each_pair's_order": {"agree": 3, "disagree": 0}}, "PBEsol against r²SCAN": {"on_each_member's_sign": {"agree": 3, "disagree": 0}, "on_each_pair's_order": {"agree": 3, "disagree": 0}, "mean_difference": 0.0533, "mean_absolute_difference_as_percent_of_the_mean_size": 2.4, "mean_absolute_difference_in_changes_between_members_as_percent_of_their_mean_size": 3.0}, "RPBE against r²SCAN": {"on_each_member's_sign": {"agree": 3, "disagree": 0}, "on_each_pair's_order": {"agree": 3, "disagree": 0}, "mean_difference": 0.223, "mean_absolute_difference_as_percent_of_the_mean_size": 10.2, "mean_absolute_difference_in_changes_between_members_as_percent_of_their_mean_size": 6.7}}}]}